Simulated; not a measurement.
{"series": "The size of an interstitial Ag in crystals with a gap, at the charge -1", "what_changes": "the host", "about": "These values are gathered from the members' own records, and the series may have further members that aren't given here. A pair of members is compared in the methods that have both. The methods disagree on it if two put it in opposite orders, each by more than any stated margin, and it's otherwise too close to tell if one is within that margin. Signs are counted likewise. A percentage is null where the mean size is within the margin. Agreement between methods doesn't show that they're right.", "quantities": [{"quantity": "the relaxation volume with the Fermi level tied to the valence band's edge, in Å³", "methods_and_checks": ["Plane-wave PAW DFT, from supercells' stresses, with each method on its own lattice. Against measurements, and as a share of their mean size, HSE06 missed the volumes of 12 dopants in Si, Ge, GaAs and diamond by 20% on average, the pressure shifts of 16 levels in Si, Ge, GaAs and InP by 19%, and the traceless dipoles of 6 defects in Si and diamond by 26%, with every clear sign right. Most of those levels' shifts are largely the band's own. No other host was checked, and so no oxide or nitride."], "members": [{"member": "α-quartz", "note": "The search had doubts of its own about this state, such as a rearranged host or a poor fit to a point charge. This volume may depend on the supercell."}, {"member": "β-Si3N4", "HSE06": 5.1, "DD-r²SCAN": 5.2, "r²SCAN": 5.5}]}]}